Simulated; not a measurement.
{"property": "local vibrational modes of a defect", "host": "zinc-blende ZnTe", "formula": "ZnTe", "defect": "N on a site of Te paired with a vacancy of Te", "symbol": "N_Te–v_Te", "charge": "+1", "space_group_of_the_host": "F-43m", "series": ["Local modes of N on a site of Te paired with another defect, in zinc-blende ZnTe", "Local modes of N_Te–v_Te in zinc-blende ZnTe, by charge", "Local modes of N_Te–v_Te(+1) across hosts"], "method": "Every value is calculated by DFT, and not measured, in the plane-wave PAW program VASP 6.6.1, and is in the meta-GGA r²SCAN unless it's under another method's name. The cell has 64 sites, on the lattice of r²SCAN in our DFT code, with a shifted 2×2×2 k-mesh, a cutoff of 500 eV and the PAW files N_GW_new, Te_GW and Zn_GW. Its charge has a uniform background, and its forces no correction for that. Each run began with a rough one in PBEsol, from neutral atoms, whose mismatch in charge can set off a BRMIX warning there. The form and spin that it starts from were the lowest at this charge in HSE06, in a search of many sites, shapes and spins in our DFT code, on an earlier build, in which this charge is stable for some Fermi levels. That leaves out states whose carrier spreads into the host's bands. Such a search misses a lower form in about 4% of cases. r²SCAN relaxed that start, and moved the light atom (N#1) by ±0.02 Å along three axes. The other force constants began as the perfect supercell's in r²SCAN, with guessed springs for new bonds. Those that a local mode needs were then calculated, by further moves along it, until at least 95% of it lay along calculated moves. That analysis is by our own code. To compare methods, r²SCAN, the screened hybrid HSE06 and the GGAs PBEsol and RPBE were each set to relax the defect in a cell of 64 sites with one k-point, and to move it there along the highest of those modes, up to three (only the highest of a degenerate set), allowing for a small change in their shape. All keep that one lattice. Each method's own would change its values. There is no dispersion term, spin–orbit coupling, temperature or zero-point expansion of the lattice.", "lab_check": "For modes of heavier atoms, r²SCAN passed a check against 45 measured lines in semiconductors, with none in an oxide. It found no mode for one. Its harmonic values of the rest were 2.0% off on average and 9% at worst, and its changes between defects in one host were 8% off, with the right sign in 269 of the 270 that were over 3%. HSE06 was about 2% off, and PBEsol and RPBE 3 to 4% too low. Over both H and heavier atoms, 45 isotope shifts were 4.6% off. Most of the measured lines were read in abstracts, reviews and tables, and no mode in a gap of the host's bands was among them.", "known_error": "No larger cell was tried in this host. In silicon, a cell of this size with this k-mesh mostly gave wavenumbers up to 3% lower than one of 216 sites, and another structure for H beside Pt or Ag. Harder PAW files at 950 eV changed 115 defects' modes by 0.5% on average and 7% at most. Moving every atom changed three defects' by at most 0.2%. A mode near a band's edge can count as local in one cell and not in another, and one can be missed if it's weakly localised, above all in a gap, or if it lies mostly on a displaced neighbour. Under 1,000 cm⁻¹ HSE06's values, which come from its forces, are now and then rough. ", "definitions": "A local mode here lies outside the perfect crystal's phonon bands (over 1% above their top, or in a gap and 2.5% clear of them), and has at least 30% of its kinetic energy on the light atoms and their neighbours. The defect's other atoms may have modes of their own, which are given apart, and only where they were calculated and lie over 2% above the bands. The point group is that of the atoms within about 3 Å of the defect, to 0.05 Å. Modes that it makes degenerate are given as one, at their mean, since the cell's shape and its k-points can split them, and can lower the point group too. Wavenumbers are harmonic unless they're called anharmonic, and are for each element's commonest isotope. Whether a mode shows in infrared absorption or Raman scattering isn't calculated. A light atom's force constants and own wavenumbers are with every other atom held, along its three principal axes, and aren't lines of a spectrum. Its quartiles are those of the wavenumbers among which its kinetic energy along that axis is shared once all atoms move. Inside the host's bands these are rough, since they rest mostly on the perfect crystal's force constants, and are no sharp lines. A small v is a vacancy.", "notes": ["In the search r²SCAN preferred a somewhat different structure, so in r²SCAN this one may be metastable.", "The partly guessed force constants suggest a further mode above the host's bands, on the defect's other atoms. It wasn't calculated, and may be false."], "structure_in_r²SCAN": {"shape": "One N lies on a 4-fold site of Te, with 4 Zn at 1.93 to 2.01 Å. A 4-fold site of Te is empty, 4.48 Å from the N.", "point_group": "Cs", "atoms_Å": {"N#1": "0.000 0.000 0.000", "Zn#2": "-0.937 -1.408 -0.937", "Zn#3": "1.132 1.131 -1.177", "Zn#4": "-1.177 1.132 1.130", "Zn#5": "1.174 -1.131 1.174", "Zn#6": "-5.094 -1.851 -5.093", "Zn#7": "-1.256 1.925 -5.015", "Zn#8": "-5.020 1.926 -1.253", "Zn#9": "-1.614 -4.525 -4.616", "Zn#10": "-4.617 -4.524 -1.612"}, "largest_force_left_eV/Å": 0.005}, "electrons_in_r²SCAN": {"net_spin_μB": 0, "least_gap_within_one_spin_at_the_k_point_eV": 2.02, "energies_of_other_net_spins_above_it_unrelaxed_with_64_sites_and_one_k_point_eV": {"2 μB": 2.01}}, "top_of_the_host's_phonon_bands_in_r²SCAN": "204 cm⁻¹, from the force constants of a perfect cell of 216 sites. Those lack the long-range field of the longest longitudinal optical waves, which may lie higher, or in a gap. Without that field a gap among the optical bands can also close, and a mode in it then isn't listed.", "local_modes": [{"r²SCAN_wavenumber_cm⁻¹": 573, "degeneracy": 1, "lies": "181% above the host's phonon bands", "motion": "It mainly stretches Zn#2–N#1.", "shares_of_its_kinetic_energy": {"N#1": 0.91, "Zn#2": 0.07}, "moves_for_a_longest_of_1": {"N#1": "0.31 0.90 0.32", "Zn#2": "-0.06 -0.10 -0.06"}, "changes_of_bonds_with_those_moves": {"N#1–Zn#2": 1.09, "N#1–Zn#4": -0.56, "N#1–Zn#3": -0.54, "N#1–Zn#5": 0.16}, "direction_of_N#1's_move": "26° from a ⟨100⟩ direction", "isotopes_in_r²SCAN": [{"change": "¹⁵N in place of ¹⁴N at N#1", "wavenumber_cm⁻¹": 555, "shift_cm⁻¹": -17.5}], "by_method_with_64_sites_and_one_k_point_cm⁻¹": {"r²SCAN": 574, "HSE06": 581, "PBEsol": 557, "RPBE": 556}, "methods'_range_as_%_of_their_mean": 4.4}, {"r²SCAN_wavenumber_cm⁻¹": 517, "degeneracy": 1, "lies": "154% above the host's phonon bands", "shares_of_its_kinetic_energy": {"N#1": 0.92, "Zn#3": 0.04, "Zn#4": 0.04}, "moves_for_a_longest_of_1": {"N#1": "-0.71 -0.01 0.71", "Zn#3": "0.06 0.05 -0.06", "Zn#4": "0.06 -0.05 -0.06"}, "changes_of_bonds_with_those_moves": {"N#1–Zn#4": -0.91, "N#1–Zn#3": 0.92}, "direction_of_N#1's_move": "0° from a ⟨110⟩ direction", "isotopes_in_r²SCAN": [{"change": "¹⁵N in place of ¹⁴N at N#1", "wavenumber_cm⁻¹": 501, "shift_cm⁻¹": -16.1}], "by_method_with_64_sites_and_one_k_point_cm⁻¹": {"r²SCAN": 519, "HSE06": 528, "PBEsol": 504, "RPBE": 507}, "methods'_range_as_%_of_their_mean": 4.6}, {"r²SCAN_wavenumber_cm⁻¹": 475, "degeneracy": 1, "lies": "134% above the host's phonon bands", "motion": "It mainly stretches Zn#5–N#1.", "shares_of_its_kinetic_energy": {"N#1": 0.91, "Zn#5": 0.06}, "moves_for_a_longest_of_1": {"N#1": "-0.63 0.45 -0.63", "Zn#2": "0.04 0.03 0.04", "Zn#5": "0.07 -0.06 0.07"}, "changes_of_bonds_with_those_moves": {"N#1–Zn#2": -0.34, "N#1–Zn#4": -0.31, "N#1–Zn#3": -0.3, "N#1–Zn#5": 1.11}, "direction_of_N#1's_move": "9° from a ⟨111⟩ direction", "isotopes_in_r²SCAN": [{"change": "¹⁵N in place of ¹⁴N at N#1", "wavenumber_cm⁻¹": 461, "shift_cm⁻¹": -14.7}], "by_method_with_64_sites_and_one_k_point_cm⁻¹": {"r²SCAN": 478, "HSE06": 485, "PBEsol": 461, "RPBE": 460}, "methods'_range_as_%_of_their_mean": 5.2}, {"r²SCAN_wavenumber_cm⁻¹": 240, "degeneracy": 1, "lies": "18% above the host's phonon bands", "motion": "It's mostly a motion of other atoms, with under a tenth of its kinetic energy on N#1.", "shares_of_its_kinetic_energy": {"Zn#2": 0.29, "Zn#3": 0.23, "Zn#4": 0.23, "Zn#5": 0.19}, "moves_for_a_longest_of_1": {"N#1": "-0.15 -0.21 -0.15", "Zn#2": "-0.46 -0.74 -0.48", "Zn#3": "0.54 0.50 -0.50", "Zn#4": "-0.48 0.50 0.55", "Zn#5": "0.51 -0.33 0.53", "Zn#10": "-0.02 -0.03 -0.04"}, "changes_of_bonds_with_those_moves": {"N#1–Zn#2": 0.71, "N#1–Zn#4": 1.0, "N#1–Zn#3": 1.0, "N#1–Zn#5": 0.85}}, {"r²SCAN_wavenumber_cm⁻¹": 153, "degeneracy": 1, "lies": "in the gap between the host's phonon bands, from 142 to 164 cm⁻¹", "motion": "It's mostly a motion of other atoms, with under a tenth of its kinetic energy on N#1.", "shares_of_its_kinetic_energy": {"Zn#2": 0.2, "Zn#10": 0.07, "Zn#9": 0.07, "Zn#5": 0.06, "Zn#3": 0.06, "Zn#4": 0.04, "N#1": 0.03}, "moves_for_a_longest_of_1": {"N#1": "0.47 0.45 0.44", "Zn#2": "0.31 0.90 0.30", "Zn#3": "0.17 -0.03 -0.50", "Zn#4": "-0.43 -0.03 0.16", "Zn#5": "0.26 -0.38 0.28", "Zn#7": "-0.05 0.04 -0.01", "Zn#9": "-0.16 -0.33 -0.47", "Zn#10": "-0.46 -0.38 -0.09"}, "changes_of_bonds_with_those_moves": {"N#1–Zn#2": -0.18, "N#1–Zn#4": 0.1, "N#1–Zn#3": 0.12, "N#1–Zn#5": 0.25}, "isotopes_in_r²SCAN": [{"change": "¹⁵N in place of ¹⁴N at N#1", "wavenumber_cm⁻¹": 153, "shift_cm⁻¹": -0.1}]}, {"r²SCAN_wavenumber_cm⁻¹": 148, "degeneracy": 1, "lies": "in the gap between the host's phonon bands, from 142 to 164 cm⁻¹", "motion": "It's mostly a motion of other atoms, with under a tenth of its kinetic energy on N#1.", "shares_of_its_kinetic_energy": {"Zn#3": 0.19, "Zn#4": 0.18, "Zn#2": 0.07, "Zn#5": 0.04, "N#1": 0.02}, "moves_for_a_longest_of_1": {"N#1": "0.51 0.00 -0.56", "Zn#2": "-0.41 -0.07 0.46", "Zn#3": "0.65 0.66 -0.36", "Zn#4": "0.35 -0.67 -0.64", "Zn#5": "-0.38 0.01 0.30", "Zn#6": "-0.04 0.00 0.07", "Zn#7": "-0.04 0.04 0.01", "Zn#9": "0.13 0.00 0.09", "Zn#10": "-0.11 0.01 -0.12"}, "changes_of_bonds_with_those_moves": {"N#1–Zn#4": -0.33, "N#1–Zn#3": 0.34}, "isotopes_in_r²SCAN": [{"change": "¹⁵N in place of ¹⁴N at N#1", "wavenumber_cm⁻¹": 148, "shift_cm⁻¹": -0.1}]}], "light_atoms_in_r²SCAN": [{"atom": "N#1", "neighbours_Å": {"Zn#2": 1.933, "Zn#4": 1.986, "Zn#3": 1.986, "Zn#5": 2.009}, "principal_axes": [{"axis": "0.29 0.91 0.30", "force_constant_eV/Å²": 15.4, "own_wavenumber_cm⁻¹": 547, "quartiles_cm⁻¹": [570, 570, 570]}, {"axis": "0.71 0.01 -0.71", "force_constant_eV/Å²": 12.8, "own_wavenumber_cm⁻¹": 498, "quartiles_cm⁻¹": [520, 520, 520]}, {"axis": "0.64 -0.42 0.64", "force_constant_eV/Å²": 10.7, "own_wavenumber_cm⁻¹": 456, "quartiles_cm⁻¹": [480, 480, 480]}]}], "bonds_by_method_with_64_sites_and_one_k_point_Å": {"mean from N#1 to Zn#2, Zn#4, Zn#3 and Zn#5": {"r²SCAN": 1.979, "HSE06": 1.978, "PBEsol": 1.977, "RPBE": 1.991}}, "host_crystal": {"primitive_cell_Å": ["3.0570 -3.0570 0.0000", "-3.0570 0.0000 -3.0570", "3.0570 3.0570 0.0000"], "supercell_matrices": {"64 sites": [[-2, -4, -2], [-2, 0, 2], [-2, 0, -2]]}}, "run_times": ["r²SCAN relaxation, force constants and local modes, in VASP, in the small cell, on a 2×2×2 k-mesh (63 atoms): 20,755 s on 32 vCPUs (AMD EPYC).", "r²SCAN relaxation and displacements, in VASP, in the small cell (63 atoms): 4,882 s on 16 vCPUs (AMD EPYC).", "HSE06 relaxation and displacements, in VASP, in the small cell (63 atoms): 2,741 s on 32 vCPUs (AMD EPYC).", "PBEsol relaxation and displacements, in VASP, in the small cell (63 atoms): 1,637 s on 16 vCPUs (AMD EPYC).", "RPBE relaxation and displacements, in VASP, in the small cell (63 atoms): 1,154 s on 16 vCPUs (AMD EPYC).", "r²SCAN single point at another spin, in VASP, in the small cell (63 atoms): 229 s on 32 vCPUs (AMD EPYC)."]}